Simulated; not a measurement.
{"series": "Adsorption of H2S on AlN(0001)", "what_changes": "how the surface is ended", "about": "These values are gathered from the members' own records, and the series may have further members that aren't given here. A pair of members is compared in the methods that have both. The methods disagree on it if two put it in opposite orders, each by more than any stated margin, and it's otherwise too close to tell if one is within that margin. Signs are counted likewise. A percentage is null where the mean size is within the margin. Agreement between methods doesn't show that they're right.", "quantities": [{"quantity": "adsorption energy, in eV", "methods_and_checks": ["Plane-wave PAW DFT, with one adsorbate in a periodic slab's cell. A learned potential proposed the poses, r²SCAN+rVV10 relaxed the best, and the other functionals took its lowest structure, which they relaxed again on metals and left as it was elsewhere, so another form may be lower in them. Each value is for the lowest structure found in which the adsorbate stays whole, counted from the clean slab and the free adsorbate, and is negative for binding. A member that reacted in every start, or in effect in its lowest structure, is missing. Reactions weren't searched for and no barrier was calculated, so a member with no remark on a lower product may be only metastable too. Members can also differ in their cell, as each one's coverage shows, and unlike surfaces in their slab's thickness and in how fully they're ended."], "members": [{"member": "AlN(0001), with three F for every four top Al atoms", "note": "1.0 per nm²; S bonded to the surface's Al at 2.38 Å, hydrogen-bonded, with 4 Al–F bonds of the slab opened; its class is unchecked against measurements", "r²SCAN+rVV10": -1.82, "rev-vdW-DF2": -1.58, "RPBE-D3": -1.73, "HSE06-D3": -1.92, "ωB97M-V": -1.63}, {"member": "AlN(0001), with NH₂ on three in four of the top Al atoms and NH₃ on the rest", "note": "1.0 per nm²; hydrogen-bonded; its class is unchecked against measurements", "r²SCAN+rVV10": -0.27, "rev-vdW-DF2": -0.24, "RPBE-D3": -0.28, "HSE06-D3": -0.29, "ωB97M-V": -0.23}, {"member": "AlN(0001), with OH on three in four of the top Al atoms and H₂O on the rest", "note": "1.0 per nm²; hydrogen-bonded; counted from a metastable form of the clean slab; its class is unchecked against measurements", "r²SCAN+rVV10": -0.31, "rev-vdW-DF2": -0.3, "RPBE-D3": -0.28, "HSE06-D3": -0.35, "ωB97M-V": -0.26}], "agreement": {"margin": 0.05, "all methods": {"on_each_member's_sign": {"agree": 3, "disagree": 0}, "on_each_pair's_order": {"agree": 2, "disagree": 0, "too_close_to_tell": 1}}, "rev-vdW-DF2 against r²SCAN+rVV10": {"on_each_member's_sign": {"agree": 3, "disagree": 0}, "on_each_pair's_order": {"agree": 2, "disagree": 0, "too_close_to_tell": 1}, "mean_difference": 0.0933, "mean_absolute_difference_as_percent_of_the_mean_size": 11.7, "mean_absolute_difference_in_changes_between_members_as_percent_of_their_mean_size": 14.8}, "RPBE-D3 against r²SCAN+rVV10": {"on_each_member's_sign": {"agree": 3, "disagree": 0}, "on_each_pair's_order": {"agree": 2, "disagree": 0, "too_close_to_tell": 1}, "mean_difference": 0.0367, "mean_absolute_difference_as_percent_of_the_mean_size": 5.4, "mean_absolute_difference_in_changes_between_members_as_percent_of_their_mean_size": 6.5}, "HSE06-D3 against r²SCAN+rVV10": {"on_each_member's_sign": {"agree": 3, "disagree": 0}, "on_each_pair's_order": {"agree": 2, "disagree": 0, "too_close_to_tell": 1}, "mean_difference": -0.0533, "mean_absolute_difference_as_percent_of_the_mean_size": 6.7, "mean_absolute_difference_in_changes_between_members_as_percent_of_their_mean_size": 5.2}, "ωB97M-V against r²SCAN+rVV10": {"on_each_member's_sign": {"agree": 3, "disagree": 0}, "on_each_pair's_order": {"agree": 2, "disagree": 0, "too_close_to_tell": 1}, "mean_difference": 0.0933, "mean_absolute_difference_as_percent_of_the_mean_size": 11.7, "mean_absolute_difference_in_changes_between_members_as_percent_of_their_mean_size": 9.7}}}]}